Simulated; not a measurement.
{"formula": "YSb3O9", "space_group": "P2_1/m", "property": "lattice thermal conductivity", "of": {"temperature_K": 600}, "method": {"name": "the phonons' Boltzmann equation with three-phonon, four-phonon and isotope scattering, and wave-like tunnelling between branches, on forces from r²SCAN", "program": "The DFT code, phono3py 4.13 and FourPhonon 1.3, with our own scripts for the force constants", "known_error": "In our test of r²SCAN near 300 K on 44 crystals that are bonded in three dimensions, it lay typically 13% above single crystals' measured values and 50% above polycrystals', and one in ten was off by a factor of 2."}, "notes": ["The crystal is taken as perfectly ordered, and any mixing of its elements on one kind of site, as in a solid solution, would usually lower the conductivity, and greatly if their masses differ widely.", "The conductivity is a mean over directions, for the perfect lattice as it is at 0 K, whether or not that survives to this temperature.", "The force constants were fitted to the forces in 70 randomly displaced supercells, with Born charges found by perturbation theory with r²SCAN.", "The strongest bonds set the cubic forces' share, which says little of a loosely held atom.", "The carriers' medians are weighted by the heat that each mode carries, and that of the free path needn't be the product of the other two. These medians follow whichever modes still carry the heat, so more scattering can raise them.", "Branches are counted from the lowest at each wavevector.", "The phonons' mesh has 225 wavevectors, and a listed mode's share of the heat is that of all its equivalent wavevectors together. The modes nearest Γ also stand for the longer waves that the mesh misses, so their shares, and those of the lowest frequencies, depend on the mesh.", "Tunnelling between branches is in the conductivity, and is left out of the shares of the heat and of the medians.", "An element's sites are numbered in the order in which the structure lists them.", "Wavevectors q are in the reciprocal axes of the conventional cell.", "The values leave out spin–orbit coupling.", "The remaining notes are on the crystal's structure and ground state.", "The gap in r²SCAN is typically 20 to 30% too narrow, by our tests."], "caution": "The crystal's structure or ground state is in some doubt; see the notes after the results.", "structure": {"cell": {"a": 5.32, "b": 7.409, "c": 8.081, "beta": 93.74}, "sites": [["Y", "2e", 0.0338, 0.25, 0.4347], ["Sb", "2a", 0, 0, 0], ["Sb", "4f", 0.4701, 0.0052, 0.6981], ["O", "2e", 0.1157, 0.25, 0.9844], ["O", "2e", 0.3375, 0.25, 0.6557], ["O", "2e", 0.4099, 0.25, 0.3097], ["O", "4f", 0.1444, 0.5615, 0.7797], ["O", "4f", 0.2632, 0.5408, 0.4719], ["O", "4f", 0.3227, 0.5661, 0.1135]], "relaxed_in": "r²SCAN", "starting_structure": "a guess, made by putting other elements into another crystal's structure, and relaxing or resizing it with learned potentials"}, "values": {"conductivity_W_per_m_K": 6.1, "conductivity_by_axis_W_per_m_K": {"a": 5.7, "b": 7.2, "c": 5.3}, "isotopically_pure_conductivity_W_per_m_K": 6.1, "conductivity_in_100_nm_grains_W_per_m_K": 4.5, "conductivity_by_axis_within_one_100_nm_grain_W_per_m_K": {"a": 4.1, "b": 5.7, "c": 3.8}, "frequency_below_which_heat_is_carried_in_100_nm_grains_cm-1": {"50%": 87, "90%": 223}, "percent_of_heat_by_the_lowest_three_branches_in_100_nm_grains": 61, "lattice_thermal_diffusivity_mm2_per_s": 2.0, "isochoric_heat_capacity_MJ_per_m3_K": 3.1, "heat_carriers": {"median_free_path_nm": 29, "median_speed_km_per_s": 3.3, "median_lifetime_ps": 7.2, "percent_of_heat_capacity_that_carries_half_the_heat": 0.73}, "frequency_below_which_heat_is_carried_cm-1": {"50%": 77, "90%": 181}, "percent_of_heat_by_frequency_cm-1": {"0 to 50": 26, "50 to 100": 43, "100 to 150": 16, "150 to 200": 7, "200 to 250": 3, "250 to 300": 1, "over 300": 4}, "percent_of_heat_by_branch": {"1": 24, "2": 25, "3": 22, "4": 5, "5": 2, "6": 2, "7 to 78": 20}, "modes_that_carry_the_most_heat": [{"branch": 3, "at": "q = (1/9, 0, 0)", "equivalent_wavevectors": 2, "frequency_cm-1": 46, "speed_km_per_s": 6.5, "lifetime_ps": 26, "percent_of_heat": 3.5}, {"branch": 3, "at": "q = (0, 1/5, 1/5)", "equivalent_wavevectors": 4, "frequency_cm-1": 77, "speed_km_per_s": 6.6, "lifetime_ps": 8.8, "percent_of_heat": 2.7}, {"branch": 3, "at": "q = (0, 1/5, 0)", "equivalent_wavevectors": 2, "frequency_cm-1": 70, "speed_km_per_s": 7.4, "lifetime_ps": 10, "percent_of_heat": 2.6}, {"branch": 3, "at": "q = (0, 0, 1/5)", "equivalent_wavevectors": 2, "frequency_cm-1": 53, "speed_km_per_s": 6.2, "lifetime_ps": 16, "percent_of_heat": 2.5}, {"branch": 3, "at": "q = (1/9, 1/5, 0)", "equivalent_wavevectors": 4, "frequency_cm-1": 78, "speed_km_per_s": 6.8, "lifetime_ps": 7.2, "percent_of_heat": 2.4}, {"branch": 1, "at": "q = (0, 0, 1/5)", "equivalent_wavevectors": 2, "frequency_cm-1": 24, "speed_km_per_s": 2.9, "lifetime_ps": 63, "percent_of_heat": 2.1}, {"branch": 2, "at": "q = (1/9, 1/5, 0)", "equivalent_wavevectors": 4, "frequency_cm-1": 48, "speed_km_per_s": 4.1, "lifetime_ps": 17, "percent_of_heat": 2.1}, {"branch": 2, "at": "q = (1/9, 0, 0)", "equivalent_wavevectors": 2, "frequency_cm-1": 30, "speed_km_per_s": 4.4, "lifetime_ps": 33, "percent_of_heat": 2.0}], "heat_capacity_weighted_anharmonic_linewidth_percent_of_frequency": 2.6, "cubic_forces_at_classical_thermal_displacements_percent_of_harmonic": 19, "four_phonon_percent_of_heat_carrying_phonons_scattering": 6, "tunnelling_percent_of_conductivity": 11}, "ground_state": {"method": "r²SCAN", "program": "dft", "energy_above_hull_meV_per_atom": 0, "magnetic_order": "none"}, "notes_on_the_results": {"notes": ["The conductivity would be 6% higher without four-phonon scattering, and unchanged in the relaxation-time approximation.", "Our own correction for the longest sound waves, which phono3py's mesh samples poorly, gives 14% of the conductivity.", "The grains' walls are taken to scatter every phonon. The conductivity in grains includes 0.68 W/(m K) of tunnelling, which was calculated again with the walls' scattering added to the modes' widths. The values by axis within one grain include tunnelling.", "Tunnelling isn't calculated again for the mean values without four-phonon scattering and with one isotope of each element, but is held at 0.67 W/(m K).", "By the fitted force constants, the lowest optical mode at Γ is 79 cm⁻¹, with 65% of its kinetic energy on Sb (35% on Sb2 and 30% on Sb1) and 31% on O (23% on O6); and the lowest mode of the waves that double the cell, at q = (0, 0, 1/2), is 52 cm⁻¹, moving the atoms mostly along b, with 61% of its kinetic energy on Sb (61% on Sb2), 20% on O and 19% on Y. A mode can be low because its atoms are heavy, so these shares needn't show which atom is held most loosely.", "A separate calculation of its harmonic spectrum, by frozen waves, found no imaginary mode at its own wavevectors.", "The remaining notes are on the crystal's structure and ground state.", "Learned potentials relaxed some other structures of this formula and put them higher, and DFT didn't calculate them, so one may still be lower."]}, "run_times": {"this_property": ["Drawing of randomly displaced supercells: 3 s on 4 vCPUs (AMD EPYC).", "r²SCAN single point, 74 runs: from 6 s (78 atoms, 4 k-points) to 56 s (130 atoms, 2×2×2 k-mesh) on 16 vCPUs, summing to 18 min.", "r²SCAN DFPT permittivity and Born charges with their ground state (26 atoms, 54 k-points, further k-points of its own for the field's response): 43 s on 16 vCPUs (Intel Xeon).", "phono3py and FourPhonon, phonon Boltzmann transport with three-phonon scattering and randomly sampled four-phonon processes, after a fit of force constants to given forces (26 atoms, 225 three-phonon q-points): 7.9 min on 16 vCPUs (AMD EPYC).", "Together these used 7.1 vCPU-hours."]}}